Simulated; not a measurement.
{"formula": "FrF5", "space_group": "C2/c", "property": "orbital make-up of the electronic states", "method": {"name": "r²SCAN, with Löwdin's projections of the states", "program": "our DFT code", "known_error": "In our tests on 61 crystals, our DFT code and VASP agreed within 0.05 eV on a centre and 1 point on a share nine times in ten, but another choice of orbitals often changes a share by 10 to 60% of itself, and typically moves a centre by 0.1 eV, or by 0.3 for an early metal's d and 0.7 for a metal's p."}, "notes": ["Our DFT code projects the states on free atoms' orbitals, made orthogonal by Löwdin's method, and our own script averages over energy, so counts and shares are approximate.", "A shell's centre is the mean energy of the middle 80% of its filled states, over all its element's atoms, and its marks are the means around their 10% and 90% points. Its count includes its share of the bonds, so a formally empty shell has one too.", "What a shell has below the lowest energy that is counted, as in the 2s bands of N, O and F, is left out, so its count can be short.", "Energies are from the valence-band top, and states are counted down to −12 eV. A shell may have gaps between its marks, so its centre is a mean and needn't be a level. Weight in a distant band can pull a mark far out, and the centre too.", "The shares of the highest filled and the lowest empty state are means over any states that are degenerate with them. Those within 0.3 eV can differ, since a flatter band nearby can outweigh that state.", "The rest of the states lies in shells that aren't named, such as most elements' outer s, or in no orbital, as between the atoms. Most metals' empty p shells aren't projected on, so their neighbours' counts and shares take in part of that weight.", "The values leave out spin–orbit coupling.", "The remaining notes are on the crystal's structure and ground state.", "Nearly all the compounds of Fr from which the hull is built are copies of like elements' compounds, so a missing competing phase is likelier than usual.", "The gap of a halide in r²SCAN is typically 25 to 35% too narrow, by our tests.", "With spin–orbit coupling a gap in r²SCAN is usually too narrow, so it needn't be nearer the real one than the gap without."], "caution": "The crystal's structure or ground state is in some doubt; see the notes after the results.", "structure": {"cell": {"a": 5.956, "b": 6.67, "c": 11.766, "beta": 108.76}, "sites": [["Fr", "4e", 0, 0.0617, 0.25], ["F", "4e", 0, 0.6097, 0.25], ["F", "8f", 0.1857, 0.2892, 0.9343], ["F", "8f", 0.2269, 0.3487, 0.4766]], "relaxed_in": "r²SCAN", "starting_structure": "a guess, made by putting other elements into another crystal's structure, with its cell estimated from like compounds, by learned potentials and a fit to DFT's volumes"}, "values": {"filled_shells": {"F 2p": {"electrons_per_atom": 5.1, "centre_eV": -3.47, "lower_mark_eV": -7.1, "upper_mark_eV": -0.5}}, "shares_within_0.3_eV_of_the_valence_band_top_percent": {"F 2p": 90, "the rest": 10}, "shares_within_0.3_eV_of_the_conduction_band_bottom_percent": {"F 2p": 96, "the rest": 4}, "shares_of_the_highest_filled_state_percent": {"F 2p": 86, "the rest": 14}, "shares_of_the_lowest_empty_state_percent": {"F 2p": 94, "the rest": 6}}, "ground_state": {"method": "r²SCAN", "program": "our DFT code", "energy_above_hull_meV_per_atom": 44, "magnetic_order": "none"}, "notes_on_the_results": {"notes": ["The remaining notes are on the crystal's structure and ground state.", "Started from a learned potential's guess instead, DFT relaxes the crystal into another form, with space group I4/mmm and 18.11 Å³ per atom, which is 22 meV per atom lower, and which the energy above the hull doesn't count."]}, "run_times": {"this_property": ["Our DFT code, r²SCAN single point with density of states (12 atoms, 108 k-points, 845-point k-mesh for the density of states): 38 s on 16 vCPUs (Intel Xeon)."]}}